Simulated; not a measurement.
{"series": "added HX (3.1 per nm²), on a rearranged form of amorphous Ta₂O₅ with OH", "what_changes": "the halogen X", "about": "These values are gathered from the members' own records, and the series may have further members that aren't given here. A pair of members is compared in the methods that have both. The methods disagree on it if two put it in opposite orders, each by more than any stated margin, and it's otherwise too close to tell if one is within that margin. Signs are counted likewise. A percentage is null where the mean size is within the margin. Agreement between methods doesn't show that they're right.", "quantities": [{"quantity": "the mean energy of HX(g) → HX(surface, split or whole), in eV", "methods_and_checks": ["r²SCAN+rVV10, on the lowest structures that a search on learned potentials and DFT's relaxations found. A mean or a change counts from the starting surface. RPBE, rev-vdW-DF2 and HSE06 are single points on the r²SCAN+rVV10 structures and lattice, and of those only rev-vdW-DF2 has dispersion. The cell keeps the untreated lattice, so a modified layer can be strained. Energies have no zero-point, thermal or spin–orbit terms, and none is a barrier. These values haven't been checked against measurements. The starting surface is a rearranged form, which a search with nothing added found below the surface as it was first made."], "members": [{"member": "F", "note": "Back bonds broken in the cell: 3. Added atoms that lie beneath a neighbour, other than H on N, O or a halogen: 0. Atoms other than H, N, O, S and halogens that lie over 1.2 Å from the starting places that they best match: 1 Ta (up to 2.4 Å; 1 lifted by over 1.5 Å, and at most 1.7). Still whole: 0 of the 4 HF. New bonds among the surface's own atoms: 3 Ta–O. These changes count from the rearranged start. Of the back bonds of the surface as it was first made it breaks fewer (none), so some may only undo that rearrangement. New bonds to the starting surface's terminal groups aren't counted, though those can take part. Formed, and still on the surface: 3 H₂O (1 bonded to an atom of the surface).", "r²SCAN+rVV10": -1.33, "RPBE": -0.99, "rev-vdW-DF2": -1.21, "HSE06": -1.2}, {"member": "Cl", "note": "Back bonds broken in the cell: 4. Added atoms that lie beneath a neighbour, other than H on N, O or a halogen: 0. Atoms other than H, N, O, S and halogens that lie over 1.2 Å from the starting places that they best match: 1 Ta (up to 2.4 Å; 1 lifted by over 1.5 Å, and at most 1.7). Still whole: 0 of the 4 HCl. New bonds among the surface's own atoms: 3 Ta–O. These changes count from the rearranged start. Of the back bonds of the surface as it was first made it breaks fewer (none), so some may only undo that rearrangement. New bonds to the starting surface's terminal groups aren't counted, though those can take part. Formed, and still on the surface: 3 H₂O (1 bonded to an atom of the surface).", "r²SCAN+rVV10": -1.07, "RPBE": -0.66, "rev-vdW-DF2": -0.97, "HSE06": -0.92}], "agreement": {"margin": 0.03, "all methods": {"on_each_member's_sign": {"agree": 2, "disagree": 0}, "on_each_pair's_order": {"agree": 1, "disagree": 0}}, "RPBE against r²SCAN+rVV10": {"on_each_member's_sign": {"agree": 2, "disagree": 0}, "on_each_pair's_order": {"agree": 1, "disagree": 0}, "mean_difference": 0.375, "mean_absolute_difference_as_percent_of_the_mean_size": 31.2, "mean_absolute_difference_in_changes_between_members_as_percent_of_their_mean_size": 26.9}, "rev-vdW-DF2 against r²SCAN+rVV10": {"on_each_member's_sign": {"agree": 2, "disagree": 0}, "on_each_pair's_order": {"agree": 1, "disagree": 0}, "mean_difference": 0.11, "mean_absolute_difference_as_percent_of_the_mean_size": 9.2, "mean_absolute_difference_in_changes_between_members_as_percent_of_their_mean_size": 7.7}, "HSE06 against r²SCAN+rVV10": {"on_each_member's_sign": {"agree": 2, "disagree": 0}, "on_each_pair's_order": {"agree": 1, "disagree": 0}, "mean_difference": 0.14, "mean_absolute_difference_as_percent_of_the_mean_size": 11.7, "mean_absolute_difference_in_changes_between_members_as_percent_of_their_mean_size": 7.7}}}, {"quantity": "the rise of the vacuum level over the slab's inside, in eV", "methods_and_checks": ["r²SCAN+rVV10, on the lowest structures that a search on learned potentials and DFT's relaxations found. A mean or a change counts from the starting surface. RPBE, rev-vdW-DF2 and HSE06 are single points on the r²SCAN+rVV10 structures and lattice, and of those only rev-vdW-DF2 has dispersion. The cell keeps the untreated lattice, so a modified layer can be strained. Energies have no zero-point, thermal or spin–orbit terms, and none is a barrier. These values haven't been checked against measurements. The starting surface is a rearranged form, which a search with nothing added found below the surface as it was first made. A rebuilt layer's shift of levels depends on the structure that its search ended in, which all the methods share. In 76 such layers a second search moved it by a mean 22% (0.24 eV) in r²SCAN+rVV10, and by up to 2 eV, with a change of sign. It moved 78 plain overlayers' shifts by a mean 4%, and seven of those by 0.05 to 0.5 eV."], "members": [{"member": "F", "r²SCAN+rVV10": 0.08, "RPBE": 0.1, "rev-vdW-DF2": 0.1, "HSE06": 0.05}, {"member": "Cl", "r²SCAN+rVV10": 0.55, "RPBE": 0.59, "rev-vdW-DF2": 0.54, "HSE06": 0.5}], "agreement": {"margin": 0.03, "all methods": {"on_each_member's_sign": {"agree": 2, "disagree": 0}, "on_each_pair's_order": {"agree": 1, "disagree": 0}}, "RPBE against r²SCAN+rVV10": {"on_each_member's_sign": {"agree": 2, "disagree": 0}, "on_each_pair's_order": {"agree": 1, "disagree": 0}, "mean_difference": 0.03, "mean_absolute_difference_as_percent_of_the_mean_size": 9.5, "mean_absolute_difference_in_changes_between_members_as_percent_of_their_mean_size": 4.3}, "rev-vdW-DF2 against r²SCAN+rVV10": {"on_each_member's_sign": {"agree": 2, "disagree": 0}, "on_each_pair's_order": {"agree": 1, "disagree": 0}, "mean_difference": 0.005, "mean_absolute_difference_as_percent_of_the_mean_size": 4.8, "mean_absolute_difference_in_changes_between_members_as_percent_of_their_mean_size": 6.4}, "HSE06 against r²SCAN+rVV10": {"on_each_member's_sign": {"agree": 2, "disagree": 0}, "on_each_pair's_order": {"agree": 1, "disagree": 0}, "mean_difference": -0.04, "mean_absolute_difference_as_percent_of_the_mean_size": 12.7, "mean_absolute_difference_in_changes_between_members_as_percent_of_their_mean_size": 4.3}}}, {"quantity": "the energy to take off H₂O(g), in eV", "methods_and_checks": ["r²SCAN+rVV10. Each value is one local removal from the lowest structure that a search found, with ligands from within 5 Å. What stays behind was only relaxed, so a value is an upper bound, and can jump by several eV between members with the atom that was within reach and how well its hole heals. All the methods share those structures, so their agreement doesn't make such a jump a trend in etching. None has been checked against a measurement. RPBE, rev-vdW-DF2 and HSE06 are single points on the r²SCAN+rVV10 structures and lattice, and of those only rev-vdW-DF2 has dispersion. The cell keeps the untreated lattice, so a modified layer can be strained. Energies have no zero-point, thermal or spin–orbit terms, and none is a barrier."], "members": [{"member": "F", "note": "Bonds cut: none. It had 2 of its 2 ligands already.", "r²SCAN+rVV10": 0.92, "RPBE": 0.47, "rev-vdW-DF2": 0.83, "HSE06": 0.72}, {"member": "Cl", "note": "Bonds cut: none. It had 2 of its 2 ligands already.", "r²SCAN+rVV10": 0.85, "RPBE": 0.44, "rev-vdW-DF2": 0.78, "HSE06": 0.67}], "agreement": {"margin": 0.03, "all methods": {"on_each_member's_sign": {"agree": 2, "disagree": 0}, "on_each_pair's_order": {"agree": 0, "disagree": 0, "too_close_to_tell": 1}}, "RPBE against r²SCAN+rVV10": {"on_each_member's_sign": {"agree": 2, "disagree": 0}, "on_each_pair's_order": {"agree": 0, "disagree": 0, "too_close_to_tell": 1}, "mean_difference": -0.43, "mean_absolute_difference_as_percent_of_the_mean_size": 48.6, "mean_absolute_difference_in_changes_between_members_as_percent_of_their_mean_size": 57.1}, "rev-vdW-DF2 against r²SCAN+rVV10": {"on_each_member's_sign": {"agree": 2, "disagree": 0}, "on_each_pair's_order": {"agree": 1, "disagree": 0}, "mean_difference": -0.08, "mean_absolute_difference_as_percent_of_the_mean_size": 9.0, "mean_absolute_difference_in_changes_between_members_as_percent_of_their_mean_size": 28.6}, "HSE06 against r²SCAN+rVV10": {"on_each_member's_sign": {"agree": 2, "disagree": 0}, "on_each_pair's_order": {"agree": 1, "disagree": 0}, "mean_difference": -0.19, "mean_absolute_difference_as_percent_of_the_mean_size": 21.5, "mean_absolute_difference_in_changes_between_members_as_percent_of_their_mean_size": 28.6}}}]}